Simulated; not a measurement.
{"formula": "Ni3Bi2", "space_group": "Ibam", "property": "orbital make-up of the electronic states", "method": {"name": "r²SCAN, with Löwdin's projections of the states", "program": "our DFT code", "known_error": "In our tests on 61 crystals, our DFT code and VASP agreed within 0.05 eV on a centre and 1 point on a share nine times in ten, but another choice of orbitals often changes a share by 10 to 60% of itself, and typically moves a centre by 0.1 eV, or by 0.3 for an early metal's d and 0.7 for a metal's p."}, "notes": ["Our DFT code projects the states on free atoms' orbitals, made orthogonal by Löwdin's method, and our own script averages over energy, so counts and shares are approximate.", "A shell's centre is the mean energy of the middle 80% of its filled states, over all its element's atoms, and its marks are the means around their 10% and 90% points. Its count includes its share of the bonds, so a formally empty shell has one too.", "Energies are from the Fermi level, and states are counted down to −12 eV, or −17 for Bi 6s and Bi 6p. A shell may have gaps between its marks, so its centre is a mean and needn't be a level. Weight in a distant band can pull a mark far out, and the centre too.", "Densities of states are of both spins, and are converged to about 5%, except beside narrow peaks and in dips. Those at the Fermi level are averaged over about 0.1 eV, so beside a steep edge they take in its tail.", "The rest of the states lies in shells that aren't named, such as most elements' outer s, or in no orbital, as between the atoms. Most metals' empty p shells aren't projected on, so their neighbours' counts and shares take in part of that weight.", "These states are calculated without spin–orbit coupling, which would split Bi 6p."], "caution": "The crystal's structure or ground state is in some doubt; see the notes after the results.", "values": {"filled_shells": {"Ni 3d": {"electrons_per_atom": 8.9, "centre_eV": -1.77, "lower_mark_eV": -3.4, "upper_mark_eV": -0.4}, "Bi 6s": {"electrons_per_atom": 1.9, "centre_eV": -10.96, "lower_mark_eV": -12.2, "upper_mark_eV": -5.7}, "Bi 6p": {"electrons_per_atom": 3.3, "centre_eV": -3.1, "lower_mark_eV": -5.5, "upper_mark_eV": -0.7}}, "states_at_the_fermi_level_per_eV_per_atom": 0.89, "mean_states_per_eV_per_atom_in_ranges_from_the_fermi_level": {"−1.5 to 0 eV": 1.81, "−0.3 to 0 eV": 1.29, "0 to 0.3 eV": 0.67, "0 to 1.5 eV": 0.49}, "shares_at_the_fermi_level_percent": {"Ni 3d": 71, "Bi 6p": 23, "Bi 6s": 1, "the rest": 5}, "states_at_the_fermi_level_per_eV_per_atom_of_its_element": {"Ni 3d": 1.05, "Bi 6s": 0.027, "Bi 6p": 0.51}}, "structure": {"cell": {"a": 5.933, "b": 14.883, "c": 4.448}, "sites": [["Ni", "4a", 0, 0, 0.25], ["Ni", "8j", 0.1495, 0.4486, 0], ["Bi", "8j", 0.2472, 0.139, 0]], "relaxed_in": "r²SCAN", "starting_structure": "a guess, made by putting other elements into a known structure and scaling its cell"}, "ground_state": {"method": "r²SCAN", "program": "our DFT code", "energy_above_hull_meV_per_atom": 110, "magnetic_order": "none"}, "notes_on_the_results": {"notes": ["Within 1.5 eV of the Fermi level the density of states, per eV and atom and averaged over about 0.1 eV, is highest (2.54) at −0.55 eV. It stays above half of that from −2.98 to −0.12 eV, which reaches beyond those 1.5 eV. Within 1.5 eV of the Fermi level it is lowest (0.35) at +1.25 eV.", "The remaining notes are on the crystal's structure and ground state.", "The crystal's relaxation moved far from the starting structure."]}, "run_times": {"this_property": ["Our DFT code, r²SCAN single point with density of states (10 atoms, 8×8×8 k-mesh, 16×16×16 k-mesh for the density of states): 54 s on 16 vCPUs (AMD EPYC)."]}}